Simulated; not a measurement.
{"material": "Pm-3m ThTe(110) on C2/m Zn₂V₂O₇(021)", "family": "metals on semiconductors and insulators", "design": {"substrate": "Zn2V2O7", "film": "ThTe", "fit": 1}, "method": "One abrupt interface between two stoichiometric slabs in vacuum, at 0 K, with the film strained to the substrate. Indices are on the axes of each space group's standard setting. Each crystal was relaxed beforehand in r²SCAN+rVV10 in VASP. The learned potential PET-MAD ranked its faces and endings, and with D3 chose the arrangement, and but for magnetic metals and some other magnets set the film's thinning and inner displacements and each slab's far face, which DFT holds as they are. r²SCAN+rVV10 in our DFT code (PAW, 480 eV, dipole correction) relaxed up to 6 Å on each side of the interface, and the same atoms of each slab alone, for up to three pairs of endings. The values are those of the pair with the highest work of separation less the cost of its two cuts, which is the potential's less what the bare slabs gain in DFT. Band edges are those of the unstrained bulk crystals in HSE06, plus any spin–orbit shift from r²SCAN in VASP, lined up by the atoms' potentials in each slab's middle, and followed to the interface along any field there.", "check_against_measurements": {"summary": "The barriers were compared with published measurements on 249 pairs, whatever face was measured and with a pair's two barriers related by its measured gap, and were 0.45 eV off for electrons and 0.53 for holes (root mean square), with the largest misses on wide gaps. Their differences between two substrates under one metal beat predicting none, though for electrons only narrowly without the gaps of over 5 eV, but those between two metals on one substrate didn't: they were 0.44 eV off against 0.38, though 70% of those measured at 0.2 eV or more had the right sign. The works were compared with those of 62 pairs, mostly from liquid drops on ceramics or glass and then raised by 28% (the median by which the solid metals' calculated surface energies exceed their liquids' measured surface tensions), and were 0.76 J/m² too high on average, most of all on nitrides, SiC and diamond, and their differences were worse than predicting none (1.04 against 0.54 J/m²). The dipole is unchecked. Where two metals' barriers were calculated to differ by 0.65 eV or more, the measured difference was typically a third of that, so a ranking of metals is the calculation's, and may not hold in real contacts. The 25 electron barriers that were calculated at 0.6 eV or less, with 1.5 eV or more for holes, were 0.5 eV too low on average. About a fifth of the library was added after this comparison: most of its magnets, ordered alloys and semimetals, every crystal of over 24 atoms, and those with Pr, Nd or a noble gas. Eleven electron barriers with those metals, seven of them Cr's, were then 0.77 eV off, or 0.43 without Cr on BN, which was 2.2 eV too low. Three more were stopped unfinished.", "properties": {"electron barrier": {"bar": "missed, with an error in a change of substrate of 0.63 eV, against a bar of 0.40 and 1.31 for predicting no change", "least_change_taken_as_resolved": "0.65 eV"}, "hole barrier": {"bar": "missed, with an error in a change of substrate of 0.80 eV, against a bar of 0.40 and 1.71 for predicting no change", "least_change_taken_as_resolved": "0.8 eV"}}, "failed": {"a barrier's change between two metals on one substrate": "an error of 0.44 eV, against a bar of 0.40 and 0.38 for predicting no change", "work of separation": "an error in a change of 1.04 J/m², against a bar of 0.45 and 0.54 for predicting no change"}}, "known_limit": "Against measurements of liquid metals on crystals with a gap, this method's works of separation did worse than predicting no change. They are those of ideal, clean faces, and can be many times the measured ones, above all on diamond, SiC and nitrides.", "warnings": ["Nothing tests how far the two crystals would react in time, or whether this interface could be grown. Other faces, endings or oxygen contents can give very different values."], "caution": "Some of these results are doubtful; see the notes after them.", "substrate": {"formula": "Zn2V2O7", "space_group": "C2/m", "lattice_lengths_A": [6.448, 8.465, 4.968], "face": "(021)", "cells_in_the_ending": 1, "outer_planes_before_relaxing": "O, O at 1.3 Å, ZnVO at 1.7 Å, O₂ at 2.1 Å", "on_the_relaxed_bare_face": "each element's outermost atom lies at a depth of 0.0 Å for O, 1.5 Å for V and 1.8 Å for Zn", "hse06_gap_eV": 3.45, "r2scan_rvv10_gap_without_spin_orbit_coupling_eV": 2.27, "spin_orbit_coupling_included": true, "bare_ionisation_energy_eV": 8.78, "bare_electron_affinity_eV": 5.33}, "film": {"formula": "ThTe", "space_group": "Pm-3m", "lattice_lengths_A": [3.852, 3.852, 3.852], "face": "(110)", "cells_in_the_ending": 1, "outer_planes_before_relaxing": "ThTe, ThTe at 2.7 Å", "on_the_relaxed_bare_face": "each element's outermost atom lies at a depth of 0.0 Å for Te and 0.3 Å for Th", "note": "The lattice lengths are the unstrained crystal's, and the bare levels the strained film's.", "bare_work_function_eV": 2.64}, "fit": "2 cells of ThTe(110) on 1 of Zn₂V₂O₇(021), with [1-1-1] along [100], in 41.4 Å² and 86 atoms; the film is strained by +2.2% and −3.5% in the plane and +0.8% along its normal", "values": {"electron_barrier_eV": 0.22, "hole_barrier_eV": 3.23, "work_of_separation_J_per_m2": 2.7, "shortest_distance_across_A": 2.12, "interface_dipole_eV": -2.91}, "standard_errors": {"electron_barrier_eV": 0.2, "hole_barrier_eV": 0.2, "interface_dipole_eV": 0.2}, "definitions": {"electron_barrier_eV": "The substrate's conduction edge less the Fermi level.", "hole_barrier_eV": "The Fermi level less the substrate's valence edge.", "work_of_separation_J_per_m2": "The energy to part the interface into two relaxed slabs, with the film still strained.", "shortest_distance_across_A": "The shortest distance between an atom of the substrate and one of the film.", "interface_dipole_eV": "How far joining raises the film's levels against the substrate's, from where a common vacuum level puts them.", "standard_errors": "Rough allowances for tied endings, a field in a slab, charge in r²SCAN's bands or a semimetal's gap on the k-mesh. They aren't statistical, and leave out the method's own error."}, "search": ["the learned potential PET-MAD, with D3's dispersion, relaxed 32 placings, and has a work of separation of 2.76 J/m² for this one", "Zn₂V₂O₇ ends, before relaxing and in one cell of its face, in O, O at 1.3 Å, ZnVO at 1.7 Å, O₂ at 2.1 Å", "ThTe ends, before relaxing and in one cell of its face, in ThTe, ThTe at 2.7 Å"], "other_endings": [], "bonding": "shortest distance across 2.12 Å (Th–O, the film's atom first); contacts within 1.17 times their covalent radii and 0.7 Å of both atoms' shortest: Th–O 19.3 per nm² at 2.12–2.51 Å", "structure": {"cell_A": [[6.448, 0.0, 0.0], [-2.021, 6.414, 0.0], [0.0, 0.0, 46.08]], "symbols": "O O Zn V O O O V Zn O O O O Zn V O O O V Zn O O O O Zn V O O O V Zn O O O O Zn V O O O V Zn O O O O Zn V O O O V Zn O O O O Zn V O O O V Zn O O Th Te Th Te Th Te Th Te Th Te Th Te Th Te Th Te Th Te Th Te", "substrate_atoms": 66, "positions_from_the_learned_potential_A": [[3.03, 5.71, 6.76], [0.9, 4.73, 8.16], [1.15, 2.75, 8.57], [2.86, 5.23, 8.25], [1.68, 0.93, 8.21], [4.65, 5.16, 8.81], [2.96, 3.38, 8.53], [-0.27, 5.83, 8.91], [4.2, 2.13, 9.12], [4.43, 0.21, 9.28], [-0.4, 2.64, 9.73], [0.05, 5.94, 10.61], [3.97, 2.12, 11.18], [3.96, 0.01, 11.29], [-0.27, 2.53, 11.48], [3.25, 4.93, 11.67], [1.44, 2.94, 11.65], [-0.31, 0.97, 12.05], [3.08, 3.3, 12.12], [-1.15, 5.78, 12.19], [-0.96, 3.75, 12.51], [2.84, 0.04, 12.98], [3.22, 3.06, 13.79], [-1.35, 5.76, 14.26], [5.25, 3.71, 14.57], [0.94, 6.2, 14.65], [-0.0, 2.15, 14.83], [4.64, 0.15, 14.97], [0.82, 4.57, 15.12], [-0.13, 0.52, 15.29], [2.02, 3.01, 15.38], [2.17, 0.96, 15.69], [4.04, 3.66, 16.16], [-0.0, 0.26, 16.97], [1.87, 2.96, 17.44], [2.02, 0.92, 17.75], [4.17, 3.41, 17.83], [1.2, 5.77, 18.01], [-0.6, 3.77, 18.15], [4.04, 1.78, 18.3], [1.08, 4.14, 18.48], [5.25, 0.22, 18.56], [3.38, 4.58, 18.87], [0.82, 0.87, 19.34], [1.2, 3.89, 20.15], [5.22, 0.04, 20.87], [2.97, 4.49, 20.91], [0.84, 0.68, 21.02], [4.39, 3.19, 21.04], [2.59, 1.17, 21.27], [-0.81, 5.56, 22.23], [4.33, 1.47, 21.52], [-0.24, 3.88, 21.37], [0.08, 2.05, 22.04], [2.16, 4.12, 22.87], [4.09, 1.49, 23.33], [-0.64, 3.71, 24.93], [5.8, 2.02, 24.0], [2.35, 4.8, 24.49], [1.09, 1.19, 24.37], [3.95, 5.56, 24.7], [2.82, 3.36, 25.56], [-0.76, 5.62, 24.0], [2.21, 2.17, 23.05], [0.96, 5.83, 24.96], [-1.07, 6.18, 27.18], [1.8, 0.68, 38.95], [0.79, 3.89, 39.32], [1.9, 5.49, 36.45], [-1.32, 5.49, 36.4], [1.81, 0.67, 33.7], [0.8, 3.88, 33.7], [1.85, 5.56, 30.88], [-1.38, 5.48, 30.92], [2.25, 1.23, 26.3], [1.25, 3.64, 28.33], [4.01, 3.89, 38.95], [5.03, 0.68, 39.32], [-0.31, 2.28, 36.45], [2.91, 2.28, 36.4], [4.02, 3.88, 33.7], [5.03, 0.67, 33.7], [-0.29, 2.31, 30.87], [2.93, 2.26, 31.23], [4.74, 4.15, 26.73], [4.69, 1.17, 28.19]], "relaxed_positions_A": [[3.03, 5.71, 6.76], [0.9, 4.73, 8.16], [1.15, 2.75, 8.57], [2.86, 5.23, 8.25], [1.68, 0.93, 8.21], [4.65, 5.16, 8.81], [2.96, 3.38, 8.53], [-0.27, 5.83, 8.91], [4.2, 2.13, 9.12], [4.43, 0.21, 9.28], [-0.4, 2.64, 9.73], [0.05, 5.94, 10.61], [3.97, 2.12, 11.18], [3.96, 0.01, 11.29], [-0.27, 2.53, 11.48], [3.25, 4.93, 11.67], [1.44, 2.94, 11.65], [-0.31, 0.97, 12.05], [3.08, 3.3, 12.12], [-1.15, 5.78, 12.19], [-0.96, 3.75, 12.51], [2.84, 0.04, 12.98], [3.22, 3.06, 13.79], [-1.35, 5.76, 14.26], [5.25, 3.71, 14.57], [0.94, 6.2, 14.65], [-0.0, 2.15, 14.83], [4.64, 0.15, 14.97], [0.82, 4.57, 15.12], [-0.13, 0.52, 15.29], [2.02, 3.01, 15.38], [2.17, 0.96, 15.69], [4.04, 3.66, 16.16], [-0.0, 0.26, 16.97], [1.87, 2.96, 17.44], [2.02, 0.92, 17.75], [4.17, 3.41, 17.83], [1.2, 5.77, 18.01], [-0.6, 3.77, 18.15], [4.04, 1.78, 18.3], [1.08, 4.14, 18.48], [5.25, 0.22, 18.56], [3.38, 4.58, 18.87], [0.82, 0.87, 19.34], [1.2, 3.89, 20.15], [5.18, 0.05, 20.78], [2.96, 4.5, 20.93], [0.81, 0.74, 21.03], [4.39, 3.2, 21.01], [2.58, 1.23, 21.34], [-0.87, 5.6, 22.16], [4.35, 1.48, 21.53], [-0.28, 3.91, 21.34], [-0.01, 2.04, 22.02], [2.18, 4.1, 22.84], [4.18, 1.42, 23.33], [-0.65, 3.73, 24.8], [5.87, 1.97, 24.01], [2.29, 4.81, 24.47], [1.14, 1.14, 24.32], [3.91, 5.56, 24.68], [2.72, 3.27, 25.46], [-0.8, 5.49, 24.02], [2.34, 2.18, 23.19], [0.91, 5.84, 24.97], [-1.04, 6.02, 27.32], [1.89, 0.84, 38.77], [0.88, 4.05, 39.14], [1.99, 5.65, 36.27], [-1.24, 5.65, 36.22], [1.89, 0.83, 33.52], [0.88, 4.04, 33.52], [1.98, 5.65, 30.68], [-1.25, 5.64, 30.86], [2.06, 1.17, 26.39], [1.19, 3.8, 28.18], [4.1, 4.05, 38.77], [5.11, 0.84, 39.14], [-0.23, 2.45, 36.27], [3.0, 2.44, 36.22], [4.11, 4.04, 33.52], [5.12, 0.83, 33.52], [-0.21, 2.44, 30.68], [3.01, 2.43, 31.03], [4.6, 4.17, 26.66], [4.81, 1.15, 27.97]], "largest_force_eV_per_A": 0.056}, "notes_on_the_results": {"warnings": ["The Fermi level has reached r²SCAN's own conduction band, whose carriers hold it back, so the barriers are less sure. The edges are read just behind the relaxed atoms.", "The joined cell has rearranged, moving an atom of Zn in Zn₂V₂O₇ by 2.3 Å and an atom of Th in ThTe by 1.7 Å, and another search could end elsewhere.", "The crystals have begun to react or mix, and the values include that. These atoms have lost at least half of their shortest bonds to their own crystal, and are bonded to the other: 1 O of Zn₂V₂O₇ (from V to Th) and 1 Th of ThTe (from Te to O)."]}, "run_times": ["structure search with the learned potential PET-MAD and D3 (86 atoms): 270 s on 16 vCPUs (Intel Xeon).", "r²SCAN+rVV10 potentials and edges of a bulk crystal in our DFT code (11 atoms): 6 s on 16 vCPUs (AMD EPYC).", "HSE06 band edges of a bulk crystal in our DFT code (11 atoms): 8 s on 16 vCPUs (AMD EPYC).", "r²SCAN+rVV10 relaxation of a slab in our DFT code, 3 runs (20 to 86 atoms): 100 to 929 s each on 16 vCPUs (Intel Xeon).", "r²SCAN+rVV10 single point of a slab in our DFT code, 3 runs (20 to 86 atoms): 33 to 197 s each on 16 vCPUs (AMD EPYC, Intel Xeon)."]}